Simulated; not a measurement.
{"step": "CH2C* → CH2* + C*", "face": "Rh(111)", "method": "r²SCAN+rVV10 single points in two plane-wave PAW programs, our DFT code and VASP 6.6.1 (at 600 eV, mostly on its GW or hard potentials, with real-space projectors and from a rough start in RPBE), on a saddle and the minima on its two sides, as rev-vdW-DF2 made them from a learned potential's path. They share the slab of 64 atoms, the k-mesh and the smearing. Both values are without spin, so that they can be compared. rev-vdW-DF2 found no moment at the saddle, though r²SCAN may have a lower, magnetic state. The minima needn't be the lowest states of the reactants and products, and a star marks what is adsorbed. This tests the programs, and says nothing of the functional's own error.", "bonded": {"before": "C to 3 Rh; C to 1 Rh", "top": "C to 3 Rh; C to 2 Rh", "after": "C to 3 Rh (×2); H to 1 Rh"}, "top_above_the_minimum_before_it_eV": {"our DFT code": 1.559, "VASP": 1.56, "difference": "0.001 eV, 0.1% of their mean size"}, "top_above_the_minimum_after_it_eV": {"our DFT code": 0.988, "VASP": 0.989, "difference": "0.001 eV, 0.1% of their mean size"}, "run_times": ["r²SCAN+rVV10 single point on a slab in our DFT code, with a search for lower electronic states, 3 runs (68 atoms): 119 to 154 s each on 16 vCPUs (AMD EPYC)."]}